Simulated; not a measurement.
{"series": "Ordered monolayers: R = dodecyl; bare Ti(0001); 3.85 molecules per nm²", "what_changes": "the head", "about": "These values are gathered from the members' own records, and the series may have further members that aren't given here. A pair of members is compared in the methods that have both. The methods disagree on it if two put it in opposite orders, each by more than any stated margin, and it's otherwise too close to tell if one is within that margin. Signs are counted likewise. A percentage is null where the mean size is within the margin. Agreement between methods doesn't show that they're right.", "quantities": [{"quantity": "the energy of the equation, per molecule, in eV", "methods_and_checks": ["Plane-wave PAW DFT in VASP 6.6.1, at 0 K with no vibrations. rev-vdW-DF2 relaxed the structures, and r²SCAN+rVV10, optB88-vdW and BEEF-vdW are single points on those. These calculations missed our marks against measured monolayers, as their changes of work function are off by 69 to 87%, mostly too negative, and their energies are unchecked. A second, harder search of 55 random layers found a packing over 0.1 eV lower for 3 of them, by up to 0.3 eV (16%). It moved their changes of work function, which depend strongly on the packing, by about 0.14 eV (12%) on average, and by up to 1.6 eV."], "members": [{"member": "R–COOH → RCOO* + ½ H₂", "note": "A carboxylate has bent over, and binds through its carbon too, with two single C–O bonds. Its dipole is unlike the upright form's. A run with spin in rev-vdW-DF2, on the relaxations' k-points, kept 3.9 μB a cell, which the values leave out.", "rev-vdW-DF2": -5.86, "r²SCAN+rVV10": -6.32, "optB88-vdW": -6.35, "BEEF-vdW": -5.17}, {"member": "R–NH₂ → RNH₂*", "note": "A run with spin in rev-vdW-DF2, on the relaxations' k-points, kept 4.1 μB a cell, which the values leave out.", "rev-vdW-DF2": -2.07, "r²SCAN+rVV10": -2.23, "optB88-vdW": -2.5, "BEEF-vdW": -1.62}, {"member": "R–PO(OH)₂ → RPO₃H* + ½ H₂", "note": "Another packing fell 0.96 eV a molecule lower in rev-vdW-DF2, as an acidic H went to a metal atom, or came free, so this layer may not last. A run with spin in rev-vdW-DF2, on the relaxations' k-points, kept 3.6 μB a cell, which the values leave out.", "rev-vdW-DF2": -4.72, "r²SCAN+rVV10": -5.05, "optB88-vdW": -5.27, "BEEF-vdW": -4.09}, {"member": "R–SH → RS* + ½ H₂", "note": "A run with spin in rev-vdW-DF2, on the relaxations' k-points, kept 3.3 μB a cell, which the values leave out.", "rev-vdW-DF2": -3.8, "r²SCAN+rVV10": -4.06, "optB88-vdW": -4.18, "BEEF-vdW": -3.14}], "agreement": {"margin": 0.1, "all methods": {"on_each_member's_sign": {"agree": 4, "disagree": 0}, "on_each_pair's_order": {"agree": 6, "disagree": 0}}, "r²SCAN+rVV10 against rev-vdW-DF2": {"on_each_member's_sign": {"agree": 4, "disagree": 0}, "on_each_pair's_order": {"agree": 6, "disagree": 0}, "mean_difference": -0.302, "mean_absolute_difference_as_percent_of_the_mean_size": 7.4, "mean_absolute_difference_in_changes_between_members_as_percent_of_their_mean_size": 7.9}, "optB88-vdW against rev-vdW-DF2": {"on_each_member's_sign": {"agree": 4, "disagree": 0}, "on_each_pair's_order": {"agree": 6, "disagree": 0}, "mean_difference": -0.462, "mean_absolute_difference_as_percent_of_the_mean_size": 11.2, "mean_absolute_difference_in_changes_between_members_as_percent_of_their_mean_size": 4.6}, "BEEF-vdW against rev-vdW-DF2": {"on_each_member's_sign": {"agree": 4, "disagree": 0}, "on_each_pair's_order": {"agree": 6, "disagree": 0}, "mean_difference": 0.607, "mean_absolute_difference_as_percent_of_the_mean_size": 14.8, "mean_absolute_difference_in_changes_between_members_as_percent_of_their_mean_size": 6.1}}}, {"quantity": "the change of work function, in eV", "methods_and_checks": ["Plane-wave PAW DFT in VASP 6.6.1, at 0 K with no vibrations. rev-vdW-DF2 relaxed the structures, and r²SCAN+rVV10, optB88-vdW and BEEF-vdW are single points on those. These calculations missed our marks against measured monolayers, as their changes of work function are off by 69 to 87%, mostly too negative, and their energies are unchecked. A second, harder search of 55 random layers found a packing over 0.1 eV lower for 3 of them, by up to 0.3 eV (16%). It moved their changes of work function, which depend strongly on the packing, by about 0.14 eV (12%) on average, and by up to 1.6 eV."], "members": [{"member": "R–COOH → RCOO* + ½ H₂", "note": "A carboxylate has bent over, and binds through its carbon too, with two single C–O bonds. Its dipole is unlike the upright form's. A run with spin in rev-vdW-DF2, on the relaxations' k-points, kept 3.9 μB a cell, which the values leave out.", "rev-vdW-DF2": -1.44, "r²SCAN+rVV10": -1.7, "optB88-vdW": -1.39, "BEEF-vdW": -1.31}, {"member": "R–NH₂ → RNH₂*", "note": "A run with spin in rev-vdW-DF2, on the relaxations' k-points, kept 4.1 μB a cell, which the values leave out.", "rev-vdW-DF2": -2.42, "r²SCAN+rVV10": -2.62, "optB88-vdW": -2.42, "BEEF-vdW": -2.39}, {"member": "R–PO(OH)₂ → RPO₃H* + ½ H₂", "note": "Another packing fell 0.96 eV a molecule lower in rev-vdW-DF2, as an acidic H went to a metal atom, or came free, so this layer may not last. A run with spin in rev-vdW-DF2, on the relaxations' k-points, kept 3.6 μB a cell, which the values leave out.", "rev-vdW-DF2": -2.06, "r²SCAN+rVV10": -2.32, "optB88-vdW": -2.05, "BEEF-vdW": -1.98}, {"member": "R–SH → RS* + ½ H₂", "note": "A run with spin in rev-vdW-DF2, on the relaxations' k-points, kept 3.3 μB a cell, which the values leave out.", "rev-vdW-DF2": -1.75, "r²SCAN+rVV10": -1.96, "optB88-vdW": -1.72, "BEEF-vdW": -1.64}], "agreement": {"margin": 0.3, "all methods": {"on_each_member's_sign": {"agree": 4, "disagree": 0}, "on_each_pair's_order": {"agree": 4, "disagree": 0, "too_close_to_tell": 2}}, "r²SCAN+rVV10 against rev-vdW-DF2": {"on_each_member's_sign": {"agree": 4, "disagree": 0}, "on_each_pair's_order": {"agree": 4, "disagree": 0, "too_close_to_tell": 2}, "mean_difference": -0.232, "mean_absolute_difference_as_percent_of_the_mean_size": 12.1, "mean_absolute_difference_in_changes_between_members_as_percent_of_their_mean_size": 7.1}, "optB88-vdW against rev-vdW-DF2": {"on_each_member's_sign": {"agree": 4, "disagree": 0}, "on_each_pair's_order": {"agree": 6, "disagree": 0}, "mean_difference": 0.0225, "mean_absolute_difference_as_percent_of_the_mean_size": 1.2, "mean_absolute_difference_in_changes_between_members_as_percent_of_their_mean_size": 5.2}, "BEEF-vdW against rev-vdW-DF2": {"on_each_member's_sign": {"agree": 4, "disagree": 0}, "on_each_pair's_order": {"agree": 6, "disagree": 0}, "mean_difference": 0.0875, "mean_absolute_difference_as_percent_of_the_mean_size": 4.6, "mean_absolute_difference_in_changes_between_members_as_percent_of_their_mean_size": 10.2}}}]}